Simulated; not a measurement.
{"material": "Pnma CaSnO₃(100) on Pm-3m Na₃OCl(110)", "family": "junctions of semiconductors and insulators", "design": {"substrate": "Na3OCl", "film": "CaSnO3", "fit": 1}, "method": "One abrupt interface between two stoichiometric slabs in vacuum, at 0 K, with the film strained to the substrate. Indices are on the axes of each space group's standard setting. Each crystal was relaxed beforehand in r²SCAN+rVV10 in VASP. The learned potential PET-MAD ranked its faces and endings, and with D3 chose the arrangement, and but for magnetic metals and some other magnets set the film's thinning and inner displacements and each slab's far face, which DFT holds as they are. r²SCAN+rVV10 in our DFT code (PAW, 480 eV, dipole correction) relaxed up to 6 Å on each side of the interface, and the same atoms of each slab alone, for up to three pairs of endings. The values are those of the pair with the highest work of separation less the cost of its two cuts, which is the potential's less what the bare slabs gain in DFT. Band edges are those of the unstrained bulk crystals in HSE06, plus any spin–orbit shift from r²SCAN in VASP, lined up by the atoms' potentials in each slab's middle, and followed to the interface along any field there.", "check_against_measurements": {"summary": "The valence offsets were compared with published measurements on 103 pairs, whatever face was measured, and the conduction offsets on 40, many of them derived from measured gaps. They were 0.91 and 0.93 eV off (root mean square). Half of the valence offsets were within 0.38 eV, but 19 missed by over 1 eV, and the worst by 3.9 eV. Sorted afterwards, those with a face that is said to be made neutral by a partly filled plane, or with a warning of a field, did no better than predicting no change, and those with a gap of over 6 eV were about 1.2 eV off. The work and the dipole are unchecked. About a fifth of the library was added after this comparison: most of its magnets, ordered alloys and semimetals, every crystal of over 24 atoms, and those with Pr, Nd or a noble gas.", "properties": {"valence offset": {"bar": "missed, with a mean error in a change of 0.92 eV, against a bar of 0.35 and 1.76 for predicting no change", "least_change_taken_as_resolved": "0.95 eV"}, "conduction offset": {"bar": "missed, with a mean error in a change of 0.70 eV, against a bar of 0.35 and 1.42 for predicting no change", "least_change_taken_as_resolved": "0.95 eV"}}}, "warnings": ["Nothing tests how far the two crystals would react in time, or whether this interface could be grown. Other faces, endings or oxygen contents can give very different values."], "caution": "Some of these results are doubtful; see the notes after them.", "substrate": {"formula": "Na3OCl", "space_group": "Pm-3m", "lattice_lengths_A": [4.433, 4.433, 4.433], "face": "(110)", "cells_in_the_ending": 1, "outer_planes_before_relaxing": "Na, NaOCl at 1.6 Å (the cut goes through a plane of Na₂, and leaves it partly filled, with Na)", "on_the_relaxed_bare_face": "each element's outermost atom lies at a depth of 0.0 Å for Na, 1.0 Å for O and 1.0 Å for Cl", "hse06_gap_eV": 3.66, "r2scan_rvv10_gap_without_spin_orbit_coupling_eV": 2.75, "spin_orbit_coupling_included": false, "bare_ionisation_energy_eV": 3.74, "bare_electron_affinity_eV": 0.07}, "film": {"formula": "CaSnO3", "space_group": "Pnma", "lattice_lengths_A": [5.683, 7.885, 5.51], "face": "(100)", "cells_in_the_ending": 1, "outer_planes_before_relaxing": "O₂, CaO at 0.9 Å, Sn₂O at 1.2 Å, Ca at 1.4 Å", "on_the_relaxed_bare_face": "each element's outermost atom lies at a depth of 0.0 Å for O, 0.6 Å for Ca and 1.0 Å for Sn", "note": "The lattice lengths are the unstrained crystal's, and the bare levels the strained film's.", "hse06_gap_eV": 4.21, "r2scan_rvv10_gap_without_spin_orbit_coupling_eV": 3.25, "spin_orbit_coupling_included": true, "bare_ionisation_energy_eV": 8.22, "bare_electron_affinity_eV": 4.01}, "fit": "2 cells of CaSnO₃(100) on 3 of Na₃OCl(110), with [010] along [1-11], in 83.4 Å² and 230 atoms; the film is strained by −1.5% and −2.6% in the plane and +1.5% along its normal", "values": {"valence_offset_eV": -2.93, "conduction_offset_eV": -2.38, "work_of_separation_J_per_m2": 0.79, "shortest_distance_across_A": 2.17, "interface_dipole_eV": 1.56, "alignment": "staggered (type II), with the lower conduction edge in CaSnO₃ and the higher valence edge in Na₃OCl"}, "standard_errors": {}, "definitions": {"valence_offset_eV": "The film's valence edge less the substrate's.", "conduction_offset_eV": "The film's conduction edge less the substrate's.", "work_of_separation_J_per_m2": "The energy to part the interface into two relaxed slabs, with the film still strained.", "shortest_distance_across_A": "The shortest distance between an atom of the substrate and one of the film.", "interface_dipole_eV": "How far joining raises the film's levels against the substrate's, from where a common vacuum level puts them."}, "search": ["the learned potential PET-MAD, with D3's dispersion, relaxed 32 placings, and has a work of separation of 1.07 J/m² for this one", "Na₃OCl ends, before relaxing and in one cell of its face, in Na, NaOCl at 1.6 Å (the cut goes through a plane of Na₂, and leaves it partly filled, with Na)", "CaSnO₃ ends, before relaxing and in one cell of its face, in O₂, CaO at 0.9 Å, Sn₂O at 1.2 Å, Ca at 1.4 Å"], "other_endings": [], "bonding": "shortest distance across 2.17 Å (Ca–O, the film's atom first); contacts within 1.17 times their covalent radii and 0.7 Å of both atoms' shortest: Ca–O 1.2 per nm² at 2.17 Å, O–Na 9.6 per nm² at 2.18–2.69 Å, Sn–Na 1.2 per nm² at 3.01 Å", "structure": {"cell_A": [[4.433, 6.269, 0.0], [-8.865, 6.269, 0.0], [0.0, 0.0, 51.84]], "symbols": "Na Na O Cl Na Na Na O Cl Na Na Na O Cl Na Na Na O Cl Na Na Na O Cl Na Na Na O Cl Na Na Na O Cl Na Na Na O Cl Na Na Na O Cl Na Na Na O Cl Na Na Na O Cl Na Na Na O Cl Na Na Na O Cl Na Na Na O Cl Na Na Na O Cl Na Na Na O Cl Na Na Na O Cl Na Na Na O Cl Na O O Ca O Sn Sn O Ca O O O O Ca O Sn Sn O Ca O O O O Ca O Sn Sn O Ca O O O O Ca O Sn Sn O Ca O O O O Ca O Sn Sn O Ca O O O O Ca O Sn Sn O Ca O O O O Ca O Sn Sn O Ca O O O O Ca O Sn Sn O Ca O O O O Ca O Sn Sn O Ca O O O O Ca O Sn Sn O Ca O O O O Ca O Sn Sn O Ca O O O O Ca O Sn Sn O Ca O O O O Ca O Sn Sn O Ca O O O O Ca O Sn Sn O Ca O O", "substrate_atoms": 90, "positions_from_the_learned_potential_A": [[-2.21, 8.22, 6.6], [-4.43, 5.99, 7.45], [-2.21, 6.33, 7.62], [-4.43, 9.42, 7.64], [-2.21, 10.79, 8.97], [-2.22, 7.56, 9.45], [-4.43, 9.43, 10.73], [-2.21, 9.39, 10.72], [-4.44, 6.25, 10.82], [-2.22, 7.84, 12.32], [-6.65, 4.7, 12.32], [-4.43, 6.27, 13.89], [-2.22, 6.27, 13.89], [-4.43, 9.4, 13.89], [-6.65, 4.7, 15.46], [-2.22, 7.84, 15.46], [-4.43, 9.4, 17.02], [-2.22, 9.4, 17.02], [-4.43, 6.27, 17.02], [-2.22, 7.84, 18.59], [-6.65, 4.7, 18.59], [-4.44, 6.21, 20.27], [-2.21, 6.2, 20.18], [-4.37, 9.39, 19.86], [-2.4, 10.83, 21.5], [-1.98, 7.9, 21.5], [-4.53, 8.69, 23.7], [-2.38, 9.27, 23.07], [-4.8, 6.01, 23.11], [-2.76, 11.01, 24.22], [-6.64, 8.22, 6.6], [-4.43, 12.26, 7.45], [-6.65, 6.33, 7.62], [0.0, 3.15, 7.64], [2.22, 4.52, 8.97], [-6.65, 7.56, 9.45], [0.0, 3.16, 10.73], [-6.65, 9.39, 10.72], [-4.44, 12.52, 10.82], [-6.65, 7.84, 12.32], [2.22, 4.7, 12.32], [0.0, 0.0, 13.89], [-6.65, 6.27, 13.89], [0.0, 3.13, 13.89], [2.22, 4.7, 15.46], [-6.65, 7.84, 15.46], [0.0, 3.13, 17.02], [2.22, 3.13, 17.02], [0.0, 0.0, 17.02], [-6.65, 7.84, 18.59], [2.22, 4.7, 18.59], [0.0, 0.25, 20.15], [-6.67, 6.29, 20.11], [0.03, 3.14, 20.01], [2.66, 4.58, 21.55], [-6.71, 7.74, 21.88], [0.22, 3.3, 23.59], [-6.49, 9.51, 23.21], [-0.0, 0.12, 22.99], [2.28, 5.11, 24.45], [-2.21, 1.95, 6.6], [0.0, 5.99, 7.45], [2.22, 6.33, 7.62], [-4.43, 3.15, 7.64], [-2.21, 4.52, 8.97], [2.21, 7.56, 9.45], [-4.43, 3.16, 10.73], [-2.21, 3.12, 10.72], [-0.0, 6.25, 10.82], [-2.22, 1.57, 12.32], [-2.22, 4.7, 12.32], [0.0, 6.27, 13.89], [2.22, 6.27, 13.89], [-4.43, 3.13, 13.89], [-2.22, 4.7, 15.46], [-2.22, 1.57, 15.46], [-4.43, 3.13, 17.02], [-2.22, 3.13, 17.02], [0.0, 6.27, 17.02], [-2.22, 1.57, 18.59], [-2.22, 4.7, 18.59], [0.04, 6.09, 20.3], [2.24, 6.3, 20.17], [-0.06, 9.43, 20.03], [-2.24, 4.89, 22.16], [2.2, 7.77, 22.15], [-4.5, 3.35, 23.6], [-2.18, 3.27, 23.87], [-0.04, 6.4, 23.09], [-2.04, 7.72, 24.53], [-1.31, 5.13, 45.24], [1.08, 8.51, 45.24], [0.58, 6.33, 44.65], [0.17, 1.92, 44.67], [4.14, 6.28, 44.19], [1.81, 2.99, 44.19], [-1.29, 7.65, 44.21], [-1.58, 3.16, 44.15], [0.67, 4.39, 43.19], [2.44, 6.89, 43.19], [-2.04, 5.36, 42.42], [-3.81, 2.85, 42.42], [2.84, 4.73, 41.75], [-1.01, 2.75, 41.7], [1.84, 7.81, 41.42], [-0.4, 4.65, 41.42], [0.24, 6.57, 41.23], [-3.67, 4.63, 41.0], [1.19, 4.07, 40.24], [2.92, 6.51, 40.24], [-1.5, 4.93, 39.68], [-3.23, 2.48, 39.68], [0.79, 6.18, 38.86], [0.23, 1.87, 38.76], [4.05, 6.23, 38.52], [1.83, 3.1, 38.52], [-1.01, 7.46, 38.28], [-1.56, 3.15, 38.18], [0.72, 4.39, 37.36], [2.45, 6.84, 37.36], [-1.98, 5.28, 36.79], [-3.71, 2.83, 36.79], [2.87, 4.71, 35.98], [-1.01, 2.75, 35.87], [1.83, 7.8, 35.63], [-0.39, 4.66, 35.63], [0.23, 6.57, 35.4], [-3.64, 4.61, 35.29], [1.2, 4.05, 34.48], [2.94, 6.5, 34.48], [-1.5, 4.93, 33.91], [-3.23, 2.48, 33.91], [0.79, 6.18, 33.09], [0.23, 1.87, 32.99], [4.05, 6.23, 32.75], [1.83, 3.1, 32.75], [-1.01, 7.46, 32.51], [-1.56, 3.15, 32.41], [0.72, 4.39, 31.59], [2.45, 6.84, 31.59], [-1.95, 5.29, 31.0], [-3.71, 2.8, 30.99], [2.85, 4.71, 30.26], [-1.0, 2.75, 30.06], [1.85, 7.79, 29.82], [-0.37, 4.65, 29.82], [0.29, 6.54, 29.53], [-3.63, 4.61, 29.59], [1.24, 3.93, 28.72], [3.12, 6.51, 28.82], [-1.42, 4.93, 28.03], [-3.17, 2.4, 27.99], [0.74, 6.1, 27.17], [0.84, 1.39, 26.44], [4.0, 6.16, 27.04], [1.83, 3.11, 26.95], [-0.97, 7.43, 26.56], [-1.53, 2.89, 25.93], [0.56, 4.16, 25.87], [2.53, 6.87, 25.96], [-5.74, 8.26, 45.24], [-3.35, 11.64, 45.24], [-3.86, 9.47, 44.65], [-4.27, 5.05, 44.67], [-0.29, 9.42, 44.19], [-2.62, 6.12, 44.19], [3.14, 4.52, 44.21], [-6.02, 6.29, 44.15], [-3.77, 7.52, 43.19], [-2.0, 10.03, 43.19], [-6.47, 8.49, 42.42], [-8.25, 5.99, 42.42], [-1.59, 7.87, 41.75], [-5.44, 5.89, 41.7], [-2.6, 10.95, 41.42], [-4.83, 7.78, 41.42], [-4.19, 9.7, 41.23], [0.77, 1.49, 41.0], [-3.24, 7.2, 40.24], [-1.52, 9.64, 40.24], [-5.93, 8.07, 39.68], [-7.66, 5.62, 39.68], [-3.64, 9.32, 38.86], [-4.2, 5.01, 38.76], [-0.39, 9.36, 38.52], [-2.6, 6.23, 38.52], [-5.44, 10.59, 38.28], [-6.0, 6.28, 38.18], [-3.71, 7.53, 37.36], [-1.98, 9.98, 37.36], [-6.41, 8.41, 36.79], [-8.14, 5.96, 36.79], [-1.57, 7.85, 35.98], [-5.44, 5.89, 35.87], [-2.6, 10.93, 35.63], [-4.82, 7.8, 35.63], [-4.2, 9.71, 35.4], [0.79, 1.48, 35.29], [-3.23, 7.19, 34.48], [-1.5, 9.63, 34.48], [-5.93, 8.07, 33.91], [-7.66, 5.62, 33.91], [-3.64, 9.32, 33.09], [-4.2, 5.01, 32.99], [-0.39, 9.36, 32.75], [-2.6, 6.23, 32.75], [-5.44, 10.59, 32.51], [-6.0, 6.28, 32.41], [-3.71, 7.53, 31.59], [-1.98, 9.98, 31.59], [-6.42, 8.41, 31.02], [-8.12, 5.97, 31.03], [-1.51, 7.8, 30.29], [-5.46, 5.9, 30.03], [-2.62, 10.92, 29.89], [-4.82, 7.82, 29.89], [-4.22, 9.73, 29.6], [0.82, 1.46, 29.56], [-3.17, 7.18, 28.84], [-1.45, 9.58, 28.85], [-5.89, 8.08, 28.1], [-7.64, 5.54, 28.09], [-3.61, 9.3, 27.31], [-4.05, 4.91, 27.23], [-0.45, 9.33, 27.14], [-2.6, 6.31, 27.14], [-5.34, 10.49, 26.48], [-5.83, 6.24, 26.67], [-3.79, 7.4, 25.99], [-1.82, 10.16, 26.0]], "relaxed_positions_A": [[-2.21, 8.22, 6.6], [-4.43, 5.99, 7.45], [-2.21, 6.33, 7.62], [-4.43, 9.42, 7.64], [-2.21, 10.79, 8.97], [-2.22, 7.56, 9.45], [-4.43, 9.43, 10.73], [-2.21, 9.39, 10.72], [-4.44, 6.25, 10.82], [-2.22, 7.84, 12.32], [-6.65, 4.7, 12.32], [-4.43, 6.27, 13.89], [-2.22, 6.27, 13.89], [-4.43, 9.4, 13.89], [-6.65, 4.7, 15.46], [-2.22, 7.84, 15.46], [-4.43, 9.4, 17.02], [-2.22, 9.4, 17.02], [-4.43, 6.27, 17.02], [-2.22, 7.84, 18.59], [-6.65, 4.7, 18.59], [-4.44, 6.25, 20.24], [-2.2, 6.19, 20.19], [-4.38, 9.36, 19.98], [-2.37, 10.77, 21.47], [-1.96, 7.9, 21.46], [-4.48, 8.66, 23.68], [-2.33, 9.21, 23.08], [-4.82, 5.97, 23.26], [-2.7, 10.97, 24.16], [-6.64, 8.22, 6.6], [-4.43, 12.26, 7.45], [-6.65, 6.33, 7.62], [0.0, 3.15, 7.64], [2.22, 4.52, 8.97], [-6.65, 7.56, 9.45], [0.0, 3.16, 10.73], [-6.65, 9.39, 10.72], [-4.44, 12.52, 10.82], [-6.65, 7.84, 12.32], [2.22, 4.7, 12.32], [0.0, 0.0, 13.89], [-6.65, 6.27, 13.89], [0.0, 3.13, 13.89], [2.22, 4.7, 15.46], [-6.65, 7.84, 15.46], [0.0, 3.13, 17.02], [2.22, 3.13, 17.02], [0.0, 0.0, 17.02], [-6.65, 7.84, 18.59], [2.22, 4.7, 18.59], [0.01, 0.2, 20.12], [-6.66, 6.28, 20.16], [0.02, 3.13, 20.31], [2.63, 4.51, 21.6], [-6.74, 7.7, 21.94], [0.18, 3.38, 23.5], [-6.49, 9.44, 23.4], [-0.01, 0.09, 23.13], [2.27, 5.17, 24.45], [-2.21, 1.95, 6.6], [0.0, 5.99, 7.45], [2.22, 6.33, 7.62], [-4.43, 3.15, 7.64], [-2.21, 4.52, 8.97], [2.21, 7.56, 9.45], [-4.43, 3.16, 10.73], [-2.21, 3.12, 10.72], [-0.0, 6.25, 10.82], [-2.22, 1.57, 12.32], [-2.22, 4.7, 12.32], [0.0, 6.27, 13.89], [2.22, 6.27, 13.89], [-4.43, 3.13, 13.89], [-2.22, 4.7, 15.46], [-2.22, 1.57, 15.46], [-4.43, 3.13, 17.02], [-2.22, 3.13, 17.02], [0.0, 6.27, 17.02], [-2.22, 1.57, 18.59], [-2.22, 4.7, 18.59], [0.05, 6.08, 20.26], [2.26, 6.26, 20.21], [0.04, 9.42, 20.21], [-2.21, 4.81, 22.04], [2.24, 7.76, 22.02], [-4.45, 3.25, 23.4], [-2.17, 3.26, 23.86], [0.02, 6.36, 23.11], [-2.01, 7.58, 24.46], [-1.32, 5.17, 45.22], [1.07, 8.55, 45.22], [0.57, 6.38, 44.63], [0.16, 1.97, 44.65], [4.13, 6.33, 44.17], [1.8, 3.03, 44.17], [-1.3, 7.7, 44.19], [-1.59, 3.2, 44.13], [0.66, 4.44, 43.18], [2.43, 6.94, 43.17], [-2.05, 5.41, 42.4], [-3.82, 2.9, 42.4], [2.83, 4.78, 41.73], [-1.02, 2.8, 41.68], [1.83, 7.86, 41.4], [-0.41, 4.7, 41.4], [0.23, 6.61, 41.21], [-3.68, 4.67, 40.98], [1.18, 4.11, 40.22], [2.91, 6.55, 40.22], [-1.51, 4.98, 39.66], [-3.24, 2.53, 39.66], [0.78, 6.23, 38.84], [0.22, 1.92, 38.74], [4.04, 6.28, 38.5], [1.82, 3.14, 38.5], [-1.02, 7.5, 38.26], [-1.57, 3.19, 38.16], [0.71, 4.44, 37.34], [2.44, 6.89, 37.34], [-1.99, 5.32, 36.77], [-3.72, 2.87, 36.77], [2.86, 4.76, 35.96], [-1.02, 2.8, 35.85], [1.82, 7.84, 35.61], [-0.4, 4.71, 35.62], [0.23, 6.62, 35.38], [-3.65, 4.66, 35.27], [1.19, 4.1, 34.46], [2.93, 6.55, 34.46], [-1.51, 4.98, 33.89], [-3.24, 2.53, 33.89], [0.78, 6.23, 33.07], [0.22, 1.92, 32.97], [4.04, 6.28, 32.73], [1.82, 3.14, 32.73], [-1.02, 7.5, 32.49], [-1.57, 3.19, 32.39], [0.71, 4.44, 31.57], [2.44, 6.89, 31.57], [-1.96, 5.32, 31.0], [-3.71, 2.85, 31.0], [2.83, 4.75, 30.24], [-1.01, 2.79, 30.06], [1.84, 7.84, 29.8], [-0.38, 4.69, 29.8], [0.27, 6.59, 29.54], [-3.64, 4.65, 29.55], [1.23, 3.98, 28.71], [3.1, 6.56, 28.84], [-1.46, 5.0, 28.06], [-3.21, 2.48, 28.02], [0.69, 6.16, 27.15], [0.66, 1.54, 26.59], [3.96, 6.2, 27.05], [1.82, 3.19, 26.89], [-1.01, 7.5, 26.58], [-1.49, 2.88, 25.88], [0.52, 4.26, 25.88], [2.47, 6.89, 26.0], [-5.75, 8.31, 45.22], [-3.36, 11.69, 45.22], [-3.87, 9.51, 44.63], [-4.28, 5.1, 44.65], [-0.3, 9.46, 44.17], [-2.63, 6.17, 44.17], [3.13, 4.56, 44.19], [-6.03, 6.34, 44.13], [-3.78, 7.57, 43.18], [-2.01, 10.07, 43.17], [-6.48, 8.54, 42.4], [-8.26, 6.03, 42.4], [-1.6, 7.91, 41.73], [-5.45, 5.93, 41.68], [-2.61, 10.99, 41.4], [-4.84, 7.83, 41.4], [-4.2, 9.75, 41.21], [0.76, 1.54, 40.98], [-3.25, 7.25, 40.22], [-1.53, 9.69, 40.22], [-5.94, 8.11, 39.66], [-7.67, 5.66, 39.66], [-3.65, 9.36, 38.84], [-4.21, 5.05, 38.74], [-0.4, 9.41, 38.5], [-2.61, 6.28, 38.5], [-5.45, 10.64, 38.26], [-6.01, 6.33, 38.16], [-3.72, 7.57, 37.34], [-1.99, 10.02, 37.34], [-6.42, 8.46, 36.77], [-8.15, 6.01, 36.77], [-1.57, 7.89, 35.96], [-5.45, 5.93, 35.85], [-2.61, 10.98, 35.61], [-4.83, 7.84, 35.62], [-4.21, 9.75, 35.38], [0.78, 1.52, 35.27], [-3.24, 7.23, 34.46], [-1.51, 9.68, 34.46], [-5.94, 8.11, 33.89], [-7.67, 5.66, 33.89], [-3.65, 9.36, 33.07], [-4.21, 5.05, 32.97], [-0.4, 9.41, 32.73], [-2.61, 6.28, 32.73], [-5.45, 10.64, 32.49], [-6.01, 6.33, 32.39], [-3.72, 7.57, 31.57], [-1.99, 10.02, 31.57], [-6.43, 8.46, 31.0], [-8.12, 6.02, 31.02], [-1.53, 7.86, 30.27], [-5.46, 5.95, 30.06], [-2.63, 10.98, 29.85], [-4.84, 7.87, 29.85], [-4.24, 9.78, 29.59], [0.82, 1.51, 29.47], [-3.19, 7.23, 28.84], [-1.45, 9.63, 28.85], [-5.9, 8.13, 28.05], [-7.65, 5.63, 28.09], [-3.63, 9.34, 27.27], [-4.09, 4.99, 27.24], [-0.48, 9.41, 27.11], [-2.62, 6.36, 27.13], [-5.35, 10.55, 26.52], [-5.84, 6.32, 26.54], [-3.8, 7.44, 25.98], [-1.89, 10.28, 26.06]], "largest_force_eV_per_A": 0.02}, "notes_on_the_results": {"warnings": ["Na₃OCl's bare levels, and so the dipole, are those of its partly filled plane, and may be far from a real surface's. So may the line-up, where the crystals hardly bond.", "The joined cell has rearranged, moving an atom of Na in Na₃OCl by 2.9 Å, and another search could end elsewhere."]}, "run_times": ["structure search with the learned potential PET-MAD and D3 (230 atoms): 681 s on 16 vCPUs (AMD EPYC).", "r²SCAN+rVV10 potentials and edges of a bulk crystal in our DFT code, 2 runs (5 to 20 atoms): 4 to 6 s each on 16 vCPUs (AMD EPYC).", "HSE06 band edges of a bulk crystal in our DFT code (5 atoms): 7 s on 16 vCPUs (AMD EPYC).", "HSE06 band edges of a bulk crystal in our DFT code (20 atoms): 8 s on 60 vCPUs (AMD EPYC).", "r²SCAN+rVV10 relaxation of a slab in our DFT code, 3 runs (90 to 230 atoms): 66 to 966 s each on 16 vCPUs (AMD EPYC, Intel Xeon).", "r²SCAN+rVV10 single point of a slab in our DFT code, 3 runs (90 to 230 atoms): 21 to 438 s each on 16 vCPUs (AMD EPYC, Intel Xeon)."]}